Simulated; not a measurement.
{"title": "Ordered monolayers of R–COOH (R = octadecyl) on bare Au(111)", "method": "Plane-wave PAW DFT in VASP 6.6.1, at 0 K with no vibrations. rev-vdW-DF2 relaxed the structures, and r²SCAN+rVV10, optB88-vdW and BEEF-vdW are single points on those. The three vdW-DFs use VASP's recommended PAW datasets at 500 eV, and r²SCAN+rVV10 harder ones at 600 eV. The single points have real-space projectors, a dipole correction and on a metal a finer mesh of k-points than the relaxations. Smearing is Gaussian, of 0.15 eV on a metal and otherwise 0.03, and energies are extrapolated to none. At each density, rigid molecules with extended chains were packed from random starts, the learned potential PET-MAD-S with D3 relaxed and varied the best of those, and DFT relaxed the lowest few. The free molecule is the lowest of up to four conformers, with its chain extended.", "known_errors": "This kind of calculation missed our marks against measured monolayers, each of which was compared at its measured density, or else at the one with the lowest energy per molecule. For 33 layers the change of work function was off by 0.5 to 0.6 eV (69 to 87%, by the functional), mostly too negative, which is about as poor as guessing one value. Only 8 of those were measured from a clean face, and there rev-vdW-DF2 was off by 0.4 eV (56%). The tilts of 22 were off by 23° (109%), mostly too large. The thicknesses of 13 were off by 18%, and the densities of 18 by 19%, both mostly too small. The energies are unchecked. A second, harder search of 55 random layers found a packing over 0.1 eV lower for 3 of them, by up to 0.3 eV (16%). It moved their changes of work function, which depend strongly on the packing, by about 0.14 eV (12%) on average, and by up to 1.6 eV. Finer k-points moved 16 layers' energies by at most 0.02 eV (0.3% on average). The layer is a perfect crystal with at most three molecules in its cell, on a flat face. So small a cell can space the heads unevenly, which overstates a layer's crowding. A real layer has disordered chains, domains and pinholes, and may rebuild the face, as thiolates do on Cu, Ag and Au by binding adatoms. The search started from the stated form of the head, with acidic protons free to move, so another form may be lower. No barrier to forming the layer, or to its falling apart, was calculated. The energies leave out the entropy that a gas loses on binding, and any solvent, so they don't by themselves say which density forms. ", "face": {"name": "bare Au(111)", "made": "The slab was cut from the bulk crystal, with 4 atomic layers. The lowest 2 are held at the bulk's places. It keeps the lattice constants of r²SCAN+rVV10, and was relaxed again in each layer's own cell.", "caveat": "The slab lacks the real face's herringbone reconstruction."}, "molecule": {"formula": "C₁₉H₃₈O₂", "smiles": "OC(=O)CCCCCCCCCCCCCCCCCC", "R": "octadecyl"}, "equation": "R–COOH → RCOO* + ½ H₂", "notation": "* marks what is on the face, and a negative energy is downhill from the clean face and the gas. A tilt is from the face's normal, and the thickness runs from the clean face's highest atom to each molecule's highest, both other than H, and is averaged over the cell's molecules. The change of work function is that of the vacuum level over the face, against that under the slab.", "layers": [{"molecules_per_nm²": 5.49, "area_per_molecule_Å²": 18.2, "molecules_in_the_cell": 2, "k_points": "6×9", "energy_of_the_equation_per_molecule_eV": {"rev-vdW-DF2": -1.25, "r²SCAN+rVV10": -1.41, "optB88-vdW": -1.97, "BEEF-vdW": -0.24}, "energy_per_area_in_rev-vdW-DF2_eV_per_nm²": -6.8, "change_of_work_function_eV": {"rev-vdW-DF2": -1.03, "r²SCAN+rVV10": -0.86, "optB88-vdW": -0.96, "BEEF-vdW": -0.74}, "work_function_of_the_clean_slab_eV": {"rev-vdW-DF2": 5.47, "r²SCAN+rVV10": 5.28, "optB88-vdW": 5.49, "BEEF-vdW": 5.37}, "tilt_of_each_tail_degrees": [28, 28], "thickness_Å": 23.1, "gauche_bonds_within_the_cell's_tails": 0, "each_molecule's_bonds_to_the_face_Å": ["O–Au 2.23, O–Au 2.26", "O–Au 2.20, O–Au 2.22"], "packings_relaxed_with_the_potential": 80, "DFT's_other_packings_above_it_eV_per_molecule": [0.01, 0.01]}, {"molecules_per_nm²": 4.58, "area_per_molecule_Å²": 21.8, "molecules_in_the_cell": 1, "k_points": "9×9", "energy_of_the_equation_per_molecule_eV": {"rev-vdW-DF2": -1.2, "r²SCAN+rVV10": -1.28, "optB88-vdW": -1.9, "BEEF-vdW": -0.64}, "energy_per_area_in_rev-vdW-DF2_eV_per_nm²": -5.5, "change_of_work_function_eV": {"rev-vdW-DF2": -0.88, "r²SCAN+rVV10": -0.74, "optB88-vdW": -0.83, "BEEF-vdW": -0.6}, "work_function_of_the_clean_slab_eV": {"rev-vdW-DF2": 5.44, "r²SCAN+rVV10": 5.25, "optB88-vdW": 5.46, "BEEF-vdW": 5.33}, "tilt_of_each_tail_degrees": [38], "thickness_Å": 21.1, "gauche_bonds_within_the_cell's_tails": 0, "each_molecule's_bonds_to_the_face_Å": ["O–Au 2.21, O–Au 2.26"], "packings_relaxed_with_the_potential": 69, "DFT's_other_packings_above_it_eV_per_molecule": [0.0, 0.01]}, {"molecules_per_nm²": 3.92, "area_per_molecule_Å²": 25.5, "molecules_in_the_cell": 2, "k_points": "6×6", "energy_of_the_equation_per_molecule_eV": {"rev-vdW-DF2": -1.18, "r²SCAN+rVV10": -1.32, "optB88-vdW": -1.86, "BEEF-vdW": -0.33}, "energy_per_area_in_rev-vdW-DF2_eV_per_nm²": -4.6, "change_of_work_function_eV": {"rev-vdW-DF2": -0.76, "r²SCAN+rVV10": -0.63, "optB88-vdW": -0.7, "BEEF-vdW": -0.52}, "work_function_of_the_clean_slab_eV": {"rev-vdW-DF2": 5.49, "r²SCAN+rVV10": 5.3, "optB88-vdW": 5.51, "BEEF-vdW": 5.39}, "tilt_of_each_tail_degrees": [50, 50], "thickness_Å": 17.7, "gauche_bonds_within_the_cell's_tails": 0, "each_molecule's_bonds_to_the_face_Å": ["O–Au 2.18, O–Au 2.28", "O–Au 2.24, O–Au 2.28"], "packings_relaxed_with_the_potential": 80, "DFT's_other_packings_above_it_eV_per_molecule": [0.07, 0.1]}], "between_the_densities": {"molecules_per_nm²_with_the_lowest_energy_per_molecule": {"rev-vdW-DF2": 5.49, "r²SCAN+rVV10": 5.49, "optB88-vdW": 5.49, "BEEF-vdW": 4.58}, "one_density_is_within_0.05_eV_of_the_lowest_in_every_method": false, "energy_of_each_added_molecule_eV": {"from 3.92 to 4.58 per nm²": {"rev-vdW-DF2": -1.3, "r²SCAN+rVV10": -1.1, "optB88-vdW": -2.1, "BEEF-vdW": -2.5}, "from 4.58 to 5.49 per nm²": {"rev-vdW-DF2": -1.5, "r²SCAN+rVV10": -2.0, "optB88-vdW": -2.3, "BEEF-vdW": 1.8}}, "note": "An added molecule's energy is a small difference between two layers, which magnifies their errors several times."}, "structure_of_one_layer": {"molecules_per_nm²": 4.58, "cell_Å": [[-0.0, 5.022, 0.0], [-4.349, -2.511, 0.0], [0.0, 0.0, 54.0]], "atoms_Å": ["Au -2.90 1.67 1.00 held", "Au -1.45 0.84 3.37 held", "Au 0.02 0.02 5.77", "Au -2.90 1.72 8.13", "Au -1.45 -0.84 1.00 held", "Au 0.00 3.35 3.37 held", "Au -2.93 0.01 5.77", "Au -1.45 -0.82 8.07", "Au 0.00 1.67 1.00 held", "Au -2.90 -1.67 3.37 held", "Au -1.45 2.50 5.74", "Au -0.01 1.71 8.18", "O -2.64 1.57 10.32", "C -1.52 1.46 10.91", "O -0.35 1.57 10.41", "C -1.58 1.07 12.38", "C -2.90 1.43 13.07", "C -3.04 0.80 14.46", "C -4.36 1.15 15.14", "C -4.55 0.47 16.49", "C -5.87 0.84 17.17", "C -6.09 0.15 18.51", "C -7.41 0.51 19.18", "C -7.63 -0.18 20.53", "C -8.95 0.19 21.20", "C -9.17 -0.51 22.54", "C -10.49 -0.14 23.21", "C -10.70 -0.84 24.56", "C -12.02 -0.47 25.23", "C -12.23 -1.16 26.58", "C -13.54 -0.79 27.26", "C -13.74 -1.47 28.62", "C -15.05 -1.08 29.30", "H -0.71 1.49 12.90", "H -1.45 -0.03 12.39", "H -3.73 1.10 12.42", "H -2.98 2.53 13.15", "H -2.19 1.10 15.10", "H -2.96 -0.30 14.36", "H -4.42 2.25 15.26", "H -5.20 0.87 14.47", "H -3.71 0.74 17.17", "H -4.49 -0.63 16.37", "H -6.71 0.58 16.49", "H -5.93 1.93 17.30", "H -6.04 -0.95 18.37", "H -5.25 0.40 19.19", "H -7.46 1.61 19.32", "H -8.25 0.26 18.50", "H -7.58 -1.28 20.39", "H -6.79 0.06 21.21", "H -9.79 -0.06 20.52", "H -8.99 1.28 21.34", "H -9.12 -1.61 22.40", "H -8.33 -0.27 23.22", "H -11.33 -0.39 22.53", "H -10.53 0.95 23.36", "H -10.66 -1.94 24.41", "H -9.86 -0.60 25.23", "H -12.87 -0.72 24.55", "H -12.07 0.63 25.37", "H -12.19 -2.26 26.44", "H -11.38 -0.92 27.25", "H -13.59 0.31 27.39", "H -14.39 -1.05 26.60", "H -13.70 -2.57 28.49", "H -12.88 -1.22 29.28", "H -15.17 -1.59 30.27", "H -15.91 -1.34 28.67", "H -15.09 0.01 29.48"]}, "run_times": ["rev-vdW-DF2 relaxation of a molecule in VASP, with the learned potential PET-MAD-S choosing the steps, 2 runs (59 atoms): 527 to 528 s each on 32 vCPUs (AMD EPYC).", "single points of a molecule in VASP, in rev-vdW-DF2, optB88-vdW, BEEF-vdW (59 atoms): 360 s on 32 vCPUs (Intel Xeon).", "single points of a molecule in VASP, in r²SCAN+rVV10 (59 atoms): 431 s on 32 vCPUs (AMD EPYC).", "rev-vdW-DF2 relaxation of a molecule in VASP, with the learned potential PET-MAD-S choosing the steps (2 atoms): 160 s on 8 vCPUs (AMD EPYC).", "single points of a molecule in VASP, in rev-vdW-DF2, optB88-vdW, BEEF-vdW (2 atoms): 206 s on 8 vCPUs (AMD EPYC).", "single points of a molecule in VASP, in r²SCAN+rVV10 (2 atoms): 183 s on 8 vCPUs (AMD EPYC).", "search over packings with the learned potential PET-MAD-S and D3, 2 runs (136 to 144 atoms): 797 to 924 s each on 32 vCPUs (AMD EPYC, Intel Xeon).", "rev-vdW-DF2 relaxation in VASP, with the learned potential PET-MAD-S choosing the steps, 9 runs (70 to 144 atoms): 1,475 to 6,252 s each on 32 vCPUs (AMD EPYC, Intel Xeon).", "rev-vdW-DF2 relaxation in VASP, with the learned potential PET-MAD-S choosing the steps, 7 runs (12 to 28 atoms): 469 to 2,926 s each on 16 vCPUs (AMD EPYC, Intel Xeon).", "single points in VASP, in rev-vdW-DF2, optB88-vdW, BEEF-vdW, 4 runs (70 to 144 atoms): 1,650 to 4,547 s each on 32 vCPUs (AMD EPYC).", "single points in VASP, in r²SCAN+rVV10, 6 runs (12 to 144 atoms): 3,005 to 8,156 s each on 32 vCPUs (AMD EPYC, Intel Xeon).", "single points in VASP, in rev-vdW-DF2, with spin, 3 runs (70 to 144 atoms): 844 to 2,671 s each on 32 vCPUs (AMD EPYC).", "single points in VASP, in rev-vdW-DF2, optB88-vdW, BEEF-vdW, 4 runs (12 to 28 atoms): 1,231 to 4,192 s each on 16 vCPUs (AMD EPYC, Intel Xeon).", "search over packings with the learned potential PET-MAD-S and D3 (70 atoms): 287 s on 16 vCPUs (Intel Xeon)."]}